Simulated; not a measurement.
{"material": "P-42₁c Pd₄S(100) on Pnma Sb₂S₃(100)", "family": "metals on semiconductors and insulators", "design": {"substrate": "Sb2S3", "film": "Pd4S", "fit": 1}, "method": "One abrupt interface between two stoichiometric slabs in vacuum, at 0 K, with the film strained to the substrate. Each crystal was relaxed beforehand in r²SCAN+rVV10 in VASP. The learned potential PET-MAD ranked its faces and endings, and with D3 chose the arrangement, and but for a ferromagnet set the film's thinning and inner displacements and each slab's far face, which DFT holds as they are. r²SCAN+rVV10 in our DFT code (PAW, 480 eV, dipole correction) relaxed up to 6 Å on each side of the interface, and the same atoms of each slab alone, for up to three pairs of endings. The values are those of the pair with the highest work of separation less what its two cuts cost in the potential. Band edges are those of the unstrained bulk crystals in HSE06, plus any spin–orbit shift from r²SCAN in VASP, lined up by the atoms' potentials in each slab's middle, and followed to the interface along any field there.", "check_against_measurements": {"summary": "The barriers were compared with published measurements on 249 pairs, whatever face was measured and with a pair's two barriers related by its measured gap, and were 0.45 eV off for electrons and 0.53 for holes (root mean square), with the largest misses on wide gaps. Their differences between two substrates under one metal beat predicting none, though for electrons only narrowly without the gaps of over 5 eV, but those between two metals on one substrate didn't: they were 0.44 eV off against 0.38, though 70% of those measured at 0.2 eV or more had the right sign. The works were compared with those of 62 pairs, mostly from liquid drops on ceramics or glass and then raised by 28% (the median by which the solid metals' calculated surface energies exceed their liquids' measured surface tensions), and were 0.76 J/m² too high on average, most of all on nitrides, SiC and diamond, and their differences were worse than predicting none (1.04 against 0.54 J/m²). The dipole is unchecked. Where two metals' barriers were calculated to differ by 0.65 eV or more, the measured difference was typically a third of that, so a ranking of metals is the calculation's, and may not hold in real contacts. The 25 electron barriers that were calculated at 0.6 eV or less, with 1.5 eV or more for holes, were 0.5 eV too low on average. About a fifth of the library was added after this comparison: most of its magnets, ordered alloys and semimetals, every crystal of over 24 atoms, and those with Pr, Nd or a noble gas. Eleven electron barriers with those metals, seven of them Cr's, were then 0.77 eV off, or 0.43 without Cr on BN, which was 2.2 eV too low. Three more were stopped unfinished.", "properties": {"electron barrier": {"bar": "missed, with an error in a change of substrate of 0.63 eV, against a bar of 0.40 and 1.31 for predicting no change", "least_change_taken_as_resolved": "0.65 eV"}, "hole barrier": {"bar": "missed, with an error in a change of substrate of 0.80 eV, against a bar of 0.40 and 1.71 for predicting no change", "least_change_taken_as_resolved": "0.8 eV"}}, "failed": {"a barrier's change between two metals on one substrate": "an error of 0.44 eV, against a bar of 0.40 and 0.38 for predicting no change", "work of separation": "an error in a change of 1.04 J/m², against a bar of 0.45 and 0.54 for predicting no change"}}, "warnings": ["Nothing tests whether the two crystals would react, or whether this interface could be grown. Other faces, endings or oxygen contents can give very different values."], "caution": "Some of these results are doubtful; see the notes after them.", "substrate": {"formula": "Sb2S3", "space_group": "Pnma", "lattice_lengths_A": [11.443, 3.839, 11.22], "face": "(100)", "cells_in_the_ending": 1, "outer_planes_before_relaxing": "S, SbS at 0.8 Å, SbS at 1.9 Å, SbS at 2.8 Å", "hse06_gap_eV": 1.78, "spin_orbit_coupling_included": true, "bare_ionisation_energy_eV": 5.79, "bare_electron_affinity_eV": 4.0}, "film": {"formula": "Pd4S", "space_group": "P-42_1c", "lattice_lengths_A": [5.136, 5.136, 5.599], "face": "(100)", "cells_in_the_ending": 1, "outer_planes_before_relaxing": "Pd, Pd₂ at 0.5 Å, Pd at 1.1 Å, S at 1.8 Å", "bare_work_function_eV": 4.96}, "fit": "3 cells of Pd₄S(100) on 2 of Sb₂S₃(100), with [011] along [010], in 86.1 Å² and 155 atoms; the film is strained by +4.5% and −4.5% in the plane and +0.4% along its normal", "values": {"electron_barrier_eV": 0.94, "hole_barrier_eV": 0.85, "work_of_separation_J_per_m2": 1.52, "shortest_distance_across_A": 2.22, "interface_dipole_eV": 0.03}, "standard_errors": {}, "definitions": {"electron_barrier_eV": "The substrate's conduction edge less the Fermi level.", "hole_barrier_eV": "The Fermi level less the substrate's valence edge.", "work_of_separation_J_per_m2": "The energy to part the interface into two relaxed slabs, with the film still strained.", "shortest_distance_across_A": "The shortest distance between an atom of the substrate and one of the film.", "interface_dipole_eV": "How far joining raises the film's levels against the substrate's, from where a common vacuum level puts them."}, "search": ["the learned potential PET-MAD, with D3's dispersion, relaxed 32 placings of 2 pairs of endings, and has a work of separation of 1.40 J/m² for this one", "Sb₂S₃ ends, before relaxing and in one cell of its face, in S, SbS at 0.8 Å, SbS at 1.9 Å, SbS at 2.8 Å", "Pd₄S ends, before relaxing and in one cell of its face, in Pd, Pd₂ at 0.5 Å, Pd at 1.1 Å, S at 1.8 Å"], "other_endings": ["in the same DFT with Pd₄S ending in S, Pd at 0.8 Å, Pd₂ at 1.3 Å, Pd at 1.8 Å, which ranks 1.09 J/m² behind: electron barrier 0.70 eV, hole barrier 1.08 eV, dipole +0.67 eV and work of separation 0.42 J/m²"], "bonding": "shortest distance across 2.22 Å (Pd–S, the film's atom first); contacts within 1.17 times their covalent radii and 0.7 Å of both atoms' shortest: Pd–S 11.6 per nm² at 2.22–2.53 Å, Pd–Sb 8.1 per nm² at 2.53–2.88 Å", "structure": {"cell_A": [[-7.678, 0.0, 0.0], [-3.839, -11.22, 0.0], [0.0, 0.0, 50.4]], "symbols": "S Sb S S Sb Sb S S Sb S S Sb S S Sb Sb S S Sb S S Sb S S Sb Sb S S Sb S S Sb S S Sb Sb S S Sb S S Sb S S Sb Sb S S Sb S S Sb S S Sb Sb S S Sb S S Sb S S Sb Sb S S Sb S S Sb S S Sb Sb S S Sb S S Pd Pd Pd Pd S Pd Pd Pd Pd S Pd Pd Pd Pd S Pd Pd Pd Pd S Pd Pd Pd Pd S Pd Pd Pd Pd S Pd Pd Pd Pd S Pd Pd Pd Pd S Pd Pd Pd Pd S Pd Pd Pd Pd S Pd Pd Pd Pd S Pd Pd Pd Pd S Pd Pd Pd Pd S Pd Pd Pd Pd S Pd Pd Pd Pd", "substrate_atoms": 80, "positions_from_the_learned_potential_A": [[-6.73, -9.14, 7.61], [-4.81, -10.79, 8.3], [-4.81, -6.27, 8.35], [-6.72, -1.45, 9.43], [-6.73, -7.39, 9.54], [-4.8, -3.62, 10.29], [-4.8, -9.91, 10.57], [-6.72, -4.97, 11.33], [-6.73, -0.42, 11.67], [-4.8, -2.2, 12.34], [-6.72, -7.75, 13.34], [-4.8, -6.0, 14.0], [-4.8, -10.54, 14.27], [-6.72, -4.24, 15.12], [-6.72, -9.27, 15.36], [-4.8, -1.95, 16.02], [-4.8, -6.98, 16.26], [-6.72, -0.68, 17.11], [-6.72, -5.22, 17.38], [-4.8, -3.47, 18.04], [-6.72, -9.08, 19.07], [-4.8, -10.83, 19.72], [-4.8, -6.29, 19.99], [-6.72, -1.37, 20.84], [-6.72, -7.56, 21.08], [-4.8, -3.66, 21.74], [-4.8, -9.85, 21.98], [-6.72, -4.93, 22.83], [-6.72, -0.39, 23.1], [-4.8, -2.14, 23.76], [-6.69, -8.0, 24.64], [-4.95, -6.29, 25.22], [-4.77, -10.74, 25.9], [-6.86, -4.12, 26.67], [-6.69, -9.2, 26.81], [-4.33, -1.55, 28.18], [-5.01, -7.01, 27.63], [-6.64, -0.76, 28.53], [-6.85, -5.7, 28.85], [-5.06, -3.44, 29.7], [-10.57, -9.14, 7.61], [-8.65, -10.79, 8.3], [-8.65, -6.27, 8.35], [-2.88, -1.45, 9.43], [-2.89, -7.39, 9.54], [-8.64, -3.62, 10.29], [-8.64, -9.91, 10.57], [-2.88, -4.97, 11.33], [-2.89, -0.42, 11.67], [-0.97, -2.2, 12.34], [-2.88, -7.75, 13.34], [-8.64, -6.0, 14.0], [-8.64, -10.54, 14.27], [-2.88, -4.24, 15.12], [-10.56, -9.27, 15.36], [-0.96, -1.95, 16.02], [-8.64, -6.98, 16.26], [-2.88, -0.68, 17.11], [-2.88, -5.22, 17.38], [-8.64, -3.47, 18.04], [-10.56, -9.08, 19.07], [-8.64, -10.83, 19.72], [-8.64, -6.29, 19.99], [-2.88, -1.37, 20.84], [-2.88, -7.56, 21.08], [-8.64, -3.66, 21.74], [-8.64, -9.85, 21.98], [-2.88, -4.93, 22.83], [-2.88, -0.39, 23.1], [-0.96, -2.14, 23.76], [-2.99, -7.77, 24.89], [-8.96, -5.91, 25.4], [-8.65, -10.65, 25.84], [-2.84, -4.36, 26.56], [-10.57, -9.77, 27.13], [-1.1, -2.72, 27.21], [-8.56, -7.18, 27.56], [-2.87, -0.01, 29.68], [-2.8, -7.21, 29.71], [-8.89, -3.58, 29.68], [-3.53, -9.83, 42.79], [-5.68, -10.26, 42.07], [-4.19, -7.92, 41.69], [-9.37, -9.21, 41.5], [-7.0, -0.32, 41.27], [-7.37, -9.89, 40.33], [-4.91, -9.68, 39.57], [-10.4, -8.05, 39.09], [-9.2, -10.64, 38.96], [-7.58, -0.94, 38.51], [-3.47, -9.86, 37.76], [-5.82, -10.09, 37.02], [-4.23, -7.9, 36.56], [-9.31, -9.1, 36.38], [-7.07, -0.1, 35.91], [-7.31, -9.87, 35.2], [-4.89, -9.62, 34.37], [-10.3, -8.02, 33.99], [-9.2, -10.58, 33.85], [-7.52, -1.05, 33.24], [-3.48, -9.98, 32.54], [-5.66, -10.13, 31.61], [-4.28, -7.79, 31.69], [-9.38, -8.99, 31.3], [-6.99, -0.12, 30.72], [-7.37, -6.09, 42.79], [-9.51, -6.52, 42.07], [-8.03, -4.18, 41.69], [-5.53, -5.47, 41.5], [-7.0, -7.8, 41.27], [-3.53, -6.15, 40.33], [-8.75, -5.94, 39.57], [-6.56, -4.31, 39.09], [-5.36, -6.9, 38.96], [-7.58, -8.42, 38.51], [-7.31, -6.12, 37.76], [-9.66, -6.35, 37.02], [-8.07, -4.16, 36.56], [-5.48, -5.36, 36.38], [-7.05, -7.62, 35.93], [-3.38, -6.12, 35.16], [-8.7, -5.86, 34.48], [-6.48, -4.26, 34.0], [-5.28, -6.81, 33.98], [-7.44, -8.51, 33.27], [-7.16, -6.22, 32.72], [-9.33, -6.24, 31.83], [-7.84, -3.85, 31.69], [-5.52, -5.42, 31.31], [-7.02, -7.71, 30.68], [-3.53, -2.35, 42.79], [-5.68, -2.78, 42.07], [-4.19, -0.44, 41.69], [-1.69, -1.73, 41.5], [-3.16, -4.06, 41.27], [-7.37, -2.41, 40.33], [-4.91, -2.2, 39.57], [-2.72, -0.57, 39.09], [-1.52, -3.16, 38.96], [-3.74, -4.68, 38.51], [-3.47, -2.38, 37.76], [-5.82, -2.61, 37.02], [-4.23, -0.42, 36.56], [-1.64, -1.62, 36.38], [-3.25, -3.86, 35.91], [-7.29, -2.36, 35.2], [-4.91, -2.1, 34.43], [-2.67, -0.51, 33.91], [-1.5, -3.12, 33.93], [-3.64, -4.66, 33.2], [-3.37, -2.37, 32.72], [-5.53, -2.53, 31.78], [-4.26, -0.09, 31.5], [-1.69, -1.64, 31.0], [-3.17, -4.7, 30.25]], "relaxed_positions_A": [[-6.73, -9.14, 7.61], [-4.81, -10.79, 8.3], [-4.81, -6.27, 8.35], [-6.72, -1.45, 9.43], [-6.73, -7.39, 9.54], [-4.8, -3.62, 10.29], [-4.8, -9.91, 10.57], [-6.72, -4.97, 11.33], [-6.73, -0.42, 11.67], [-4.8, -2.2, 12.34], [-6.72, -7.75, 13.34], [-4.8, -6.0, 14.0], [-4.8, -10.54, 14.27], [-6.72, -4.24, 15.12], [-6.72, -9.27, 15.36], [-4.8, -1.95, 16.02], [-4.8, -6.98, 16.26], [-6.72, -0.68, 17.11], [-6.72, -5.22, 17.38], [-4.8, -3.47, 18.04], [-6.72, -9.08, 19.07], [-4.8, -10.83, 19.72], [-4.8, -6.29, 19.99], [-6.72, -1.37, 20.84], [-6.72, -7.56, 21.08], [-4.8, -3.66, 21.74], [-4.8, -9.85, 21.98], [-6.72, -4.93, 22.83], [-6.72, -0.39, 23.1], [-4.8, -2.14, 23.76], [-6.79, -7.92, 24.7], [-4.99, -6.27, 25.27], [-4.85, -10.67, 25.76], [-6.99, -4.03, 26.59], [-6.76, -9.26, 26.79], [-4.58, -1.39, 28.59], [-5.01, -6.97, 27.66], [-6.91, -0.68, 28.55], [-6.83, -5.71, 28.9], [-5.05, -3.59, 29.74], [-10.57, -9.14, 7.61], [-8.65, -10.79, 8.3], [-8.65, -6.27, 8.35], [-2.88, -1.45, 9.43], [-2.89, -7.39, 9.54], [-8.64, -3.62, 10.29], [-8.64, -9.91, 10.57], [-2.88, -4.97, 11.33], [-2.89, -0.42, 11.67], [-0.97, -2.2, 12.34], [-2.88, -7.75, 13.34], [-8.64, -6.0, 14.0], [-8.64, -10.54, 14.27], [-2.88, -4.24, 15.12], [-10.56, -9.27, 15.36], [-0.96, -1.95, 16.02], [-8.64, -6.98, 16.26], [-2.88, -0.68, 17.11], [-2.88, -5.22, 17.38], [-8.64, -3.47, 18.04], [-10.56, -9.08, 19.07], [-8.64, -10.83, 19.72], [-8.64, -6.29, 19.99], [-2.88, -1.37, 20.84], [-2.88, -7.56, 21.08], [-8.64, -3.66, 21.74], [-8.64, -9.85, 21.98], [-2.88, -4.93, 22.83], [-2.88, -0.39, 23.1], [-0.96, -2.14, 23.76], [-3.02, -7.75, 24.89], [-8.96, -5.78, 25.47], [-8.71, -10.65, 25.84], [-2.93, -4.31, 26.62], [-10.66, -9.61, 26.97], [-1.19, -2.61, 27.22], [-8.63, -7.13, 27.61], [-2.31, 0.21, 29.92], [-2.74, -7.22, 29.76], [-8.93, -3.38, 29.71], [-3.44, -9.84, 42.81], [-5.58, -10.26, 42.1], [-4.1, -7.93, 41.71], [-9.28, -9.22, 41.53], [-6.91, -0.32, 41.3], [-7.28, -9.9, 40.36], [-4.82, -9.68, 39.6], [-10.31, -8.06, 39.12], [-9.11, -10.65, 38.99], [-7.49, -0.95, 38.54], [-3.38, -9.87, 37.79], [-5.73, -10.1, 37.05], [-4.14, -7.91, 36.59], [-9.22, -9.11, 36.4], [-6.95, -0.09, 35.91], [-7.22, -9.88, 35.21], [-4.91, -9.62, 34.41], [-10.29, -8.09, 34.08], [-9.01, -10.63, 33.69], [-7.42, -1.01, 33.28], [-3.33, -9.96, 32.72], [-5.91, -10.01, 31.89], [-4.19, -7.96, 31.7], [-9.22, -9.07, 31.2], [-7.2, 0.09, 30.73], [-7.28, -6.1, 42.81], [-9.42, -6.52, 42.1], [-7.94, -4.19, 41.71], [-5.44, -5.48, 41.53], [-6.91, -7.8, 41.3], [-3.44, -6.16, 40.36], [-8.66, -5.94, 39.6], [-6.47, -4.32, 39.12], [-5.27, -6.91, 38.99], [-7.49, -8.43, 38.54], [-7.22, -6.13, 37.79], [-9.57, -6.36, 37.05], [-7.98, -4.17, 36.59], [-5.38, -5.37, 36.4], [-6.96, -7.6, 35.97], [-3.37, -6.12, 35.25], [-8.7, -5.86, 34.53], [-6.45, -4.3, 34.06], [-5.23, -6.82, 33.93], [-7.55, -8.34, 33.37], [-7.18, -6.12, 32.73], [-9.42, -6.4, 31.98], [-7.87, -4.11, 31.61], [-5.35, -5.51, 31.36], [-6.93, -7.67, 30.74], [-3.44, -2.36, 42.81], [-5.58, -2.78, 42.1], [-4.1, -0.45, 41.71], [-1.6, -1.74, 41.53], [-3.07, -4.06, 41.3], [-7.28, -2.42, 40.36], [-4.82, -2.2, 39.6], [-2.63, -0.58, 39.12], [-1.43, -3.17, 38.99], [-3.65, -4.69, 38.54], [-3.38, -2.39, 37.79], [-5.73, -2.62, 37.05], [-4.14, -0.43, 36.59], [-1.55, -1.63, 36.4], [-3.15, -3.84, 35.94], [-7.23, -2.35, 35.23], [-4.91, -2.1, 34.45], [-2.63, -0.58, 33.94], [-1.39, -3.12, 33.89], [-3.57, -4.69, 33.27], [-3.36, -2.46, 32.79], [-5.57, -2.61, 31.79], [-4.34, -0.31, 30.92], [-1.7, -1.64, 31.27], [-3.05, -4.7, 30.31]], "largest_force_eV_per_A": 0.038}, "notes_on_the_results": {"known_limit": "The crystals have begun to react or mix, which the values include, where atoms have lost at least half of their shortest bonds to their own crystal and are bonded to the other: 1 S of Sb₂S₃ (from Sb to Pd), 1 Sb of Sb₂S₃ (from S to Pd) and 1 Pd of Pd₄S (from S to S). Against measurements of liquid metals on crystals with a gap, this method's works of separation did worse than predicting no change. They are those of ideal, clean faces, and can be many times the measured ones, above all on diamond, SiC and nitrides. Where a line on other endings gives only their values, their warnings weren't printed. Such an ending may have a field, charge in its bands, next to no gap or rearranged atoms, as about half of those in a test of junctions did.", "warnings": ["The interface has rearranged, moving an atom of Sb in Sb₂S₃ by 2.2 Å. The work includes that, and another search could end elsewhere."]}, "run_times": ["structure search with the learned potential PET-MAD and D3 (155 atoms): 472 s on 16 vCPUs (Intel Xeon).", "r²SCAN+rVV10 potentials and edges of a bulk crystal in our DFT code (20 atoms): 6 s on 16 vCPUs (AMD EPYC).", "HSE06 band edges of a bulk crystal in our DFT code (20 atoms): 18 s on 16 vCPUs (AMD EPYC).", "r²SCAN+rVV10 relaxation of a slab in our DFT code, 5 runs (75 to 155 atoms): 82 to 504 s each on 16 vCPUs (AMD EPYC, Intel Xeon).", "r²SCAN+rVV10 single point of a slab in our DFT code, 2 runs (155 atoms): 322 to 373 s each on 60 vCPUs (AMD EPYC).", "r²SCAN+rVV10 single point of a slab in our DFT code, 3 runs (75 to 80 atoms): 122 to 175 s each on 16 vCPUs (AMD EPYC, Intel Xeon)."]}